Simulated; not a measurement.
{"series": "Thermal ALD from Ru(C6H6)(chd) and NH3", "what_changes": "the film or its face", "about": "These values are gathered from the members' own records, and the series may have further members that aren't given here. A pair of members is compared in the methods that have both. The methods disagree on it if two put it in opposite orders, each by more than any stated margin, and it's otherwise too close to tell if one is within that margin. Signs are counted likewise. A percentage is null where the mean size is within the margin. Agreement between methods doesn't show that they're right.", "quantities": [{"quantity": "the lowest temperature at which the film grows, limited or not, in K", "methods_and_checks": ["Our own mean-field simulations of thermal ALD on one face of the film, every 25 °C from 50 to 650 °C, with rate constants from plane-wave DFT: rev-vdW-DF2's structures and vibrations, and each functional's single points. Doses are 10 Pa of the precursor for 2 s and 100 Pa of each co-reactant for 10 s. optB88-vdW is close kin to rev-vdW-DF2, and RPBE has no dispersion, which can give a molecule a false barrier to landing. The model has only the film's own surface and buries free carbon only where a quantity says so, so it can miss the decomposition that ends a real window. It assumes that by-products never return, so that an uphill cycle can run, that a dose of Si or B limits itself, and that just one layer of a compound film can react in a cycle, and mixes freely. It also assumes that H and a co-reactant's own species don't crowd the precursor's, though in DFT's layers they do. Many windows rest on that, so a note gives rev-vdW-DF2's value with shared crowding where it differs. Each cycle has its own list of steps, whose choice can change a carbon-bearing precursor's growth hundreds of times, and decide whether there is any. A full layer can jam, since a step's products need their whole size in it, which can give a false lack of growth. Growth can be very sensitive to those sizes: making one residue 7% smaller cut one cycle's a hundredfold, and giving fragments that differ only in H their own sizes, in place of one, moved some onsets by over 200 K, in several functionals alike. Growth counts as the film's where it's near its composition, the precursor doesn't go on depositing with its residues, and no one foreign solid stays favoured, with over one atom a nm² of its foreign elements on the face, through all the doses (in unlimited growth, the precursor's) of the last cycle, or of most of the last ones where they swing. One usually is after some dose, so a real film may be impure. Growth doesn't count as self-limited where a longer dose of the precursor, or of a co-reactant with Al or Zn, was found to raise the deposit steeply, to several layers. All four functionals put every checked deposition from a halide, a carbonyl or RuO4 too far uphill, by about half of its enthalpy's mean size, so a lack of growth, or etching, may be false even where they agree. This model missed our pass mark against published processes (70% of each outcome right, and temperatures within 50 K, better than guessing their median and 75% in order). So did an earlier version, whose cases guided its changes. It ran at its own doses, on flat faces, and is fitted to no case, but wasn't built blind to any. Growth counted, self-limited or not, at any temperature that the paper tried, unless one foreign solid stayed favoured. The figures are rev-vdW-DF2's. Its new cases are too few for a pass. Of 6 processes that grew the metal, it grew it in 3, but all of those are just old cases with one more dose. In 6 that grew an oxide or a nitride, it grew no metal, but nothing else either. For 7 precursors, its temperatures of decomposition were a mean 219 K from the published ones (42% of the absolute temperature; +162 K with its sign), or 120 K (23%; +40 K) if their carbon can become graphite, against 85 K for guessing their median. Many of the published ones are only upper bounds, and one is disputed. On the old cases, which are no test of the changes, it grew the metal in 19 of the 24 that did (RPBE in 4, and rev-vdW-DF2 in 2 if every adsorbate crowds every other), and wrongly in 3 of the 11 that didn't. It was off by 78 K (16%; +58 K) in 18 lowest reported temperatures of growth, against 47 K for guessing, and by 267 K (50%; +255 K) in 8 of decomposition, or 126 K (24%; +37 K) with graphite, against 86 K. Temperatures outside 50 to 650 °C count as those ends, and without graphite 9 of the 15 precursors didn't decompose below 650 °C. Most of the processes that grew the metal burn the ligands of Ru, Rh or Ir, and none confirms the model's growth from a chloride, or of a silicide or an aluminide. The model also missed our pass mark on published processes for Co, Cu, Ni, Pt, W and four nitrides, with no silicide or aluminide among them. They were listed beforehand, but the model was then changed after runs on closely related cycles, and a few weren't calculated. In rev-vdW-DF2 it grew the metal in 13 of 15 that did (7 if every adsorbate crowds every other, and 4 in RPBE), though two of those were only a Cu precursor's own decomposition. The count stayed at 13 until more of nitrogen's steps were added, which made it 14, but that came after these results had been seen, so the gain is no test. It grew the metal in just 2 of 12 more that had been set aside as poorer tests. It grew a conducting nitride in 2 of 10 that did, and only from 450 °C. Of 28 that gave an oxide, another nitride or nothing, it wrongly grew the conductor in 11 (4 with that crowding), and nothing in 14. With O₂ or O₃ as the only co-reactant, all 12 processes of Co, Cu, Ni and W really gave oxides, but it gave the metal in 7. It was off by a mean 122 K (23% of the absolute temperature; +89 K with its sign) in 11 lowest reported temperatures of growth, most of all on the nitrides, against 79 K for guessing their median. In 11 temperatures of decomposition, many only bounds and none on Cu or Ni, it was off by 264 K (51%; +264 K), or 135 K (26%; +84 K) with graphite, against 66 K. Those figures count as 650 °C the 2 that didn't grow below that, and the 7 that didn't decompose (1 with graphite)."], "members": [{"member": "Ru(0001)", "note": "None up to 923 K in RPBE. With shared crowding, 773 K. How much of it would form wasn't calculated. At 400 °C rev-vdW-DF2 favours solid C after Ru(C6H6)(chd), by 0.68 eV an atom. The model keeps such atoms on top, for another dose to remove, so a real film may be less pure, or that solid. The precursor's carbon has no sink in the model's main runs, so any that stays shuts the face, and limits the growth by assumption. A lack of deposition by the precursor alone, or a window's upper end, is therefore no sign that it's stable. In the other limit, if its carbon can also become graphite with no barrier, which may be too easy, the precursor alone first goes on depositing at 50 °C in rev-vdW-DF2. Only bare C atoms and chains become graphite, so any other fragments can jam the face, and delay that by over 100 K. Growth counts as self-limited at 350 to 650 °C in rev-vdW-DF2; 400 to 650 °C in r²SCAN+rVV10; 350 to 650 °C in optB88-vdW, though it's unlimited at a lower temperature. Only thresholds tell the two apart, so it may still rise in step with the dose. ", "rev-vdW-DF2": 673.0, "optB88-vdW": 698.0}, {"member": "Ru(10-11)", "note": "None up to 923 K in RPBE. With shared crowding, 698 K. How much of it would form wasn't calculated. At 400 °C rev-vdW-DF2 favours solid C after Ru(C6H6)(chd), by 0.55 eV an atom. The model keeps such atoms on top, for another dose to remove, so a real film may be less pure, or that solid. The precursor's carbon has no sink in the model's main runs, so any that stays shuts the face, and limits the growth by assumption. A lack of deposition by the precursor alone, or a window's upper end, is therefore no sign that it's stable. In the other limit, if its carbon can also become graphite with no barrier, which may be too easy, the precursor alone first goes on depositing at 325 °C in rev-vdW-DF2. Only bare C atoms and chains become graphite, so any other fragments can jam the face, and delay that by over 100 K. Growth counts as self-limited at 400 to 650 °C in r²SCAN+rVV10, though it's unlimited at a lower temperature. Only thresholds tell the two apart, so it may still rise in step with the dose. At 375 °C in r²SCAN+rVV10 the cycles don't settle, but swing, and their mean is given. Such swings need the model's uniform layer, and may not be real.", "rev-vdW-DF2": 673.0, "r²SCAN+rVV10": 698.0, "optB88-vdW": 673.0}, {"member": "Ru(10-15)", "note": "With shared crowding, 898 K. The cycles already deposit from 698 K in rev-vdW-DF2 (solid C), 748 K in r²SCAN+rVV10 (solid C) and 673 K in optB88-vdW (solid C), and only the favouring of that solid keeps this from counting. How much of it would form wasn't calculated. In the model all sites are alike, and each fragment and top has the best place that was found, so on this face every site can act as the step's edge, and the terraces have no paths of their own. As the precursor lands, a ligand already lets go of much of its hold on the metal, so its binding includes that, and its first barriers aren't those of the whole molecule. Whether a search finds such a form is partly chance, and can make similar precursors' binding differ by over 2 eV. The precursor's carbon has no sink in the model's main runs, so any that stays shuts the face, and limits the growth by assumption. A lack of deposition by the precursor alone, or a window's upper end, is therefore no sign that it's stable. In the other limit, if its carbon can also become graphite with no barrier, which may be too easy, the precursor alone first goes on depositing at 300 °C in rev-vdW-DF2. Only bare C atoms and chains become graphite, so any other fragments can jam the face, and delay that by over 100 K. ", "rev-vdW-DF2": 773.0, "r²SCAN+rVV10": 773.0, "optB88-vdW": 748.0, "RPBE": 423.0}]}, {"quantity": "the lowest temperature at which the precursor by itself goes on depositing its metal, or a carbide, nitride, oxide or phosphide of it, in K", "methods_and_checks": ["Our own mean-field simulations of thermal ALD on one face of the film, every 25 °C from 50 to 650 °C, with rate constants from plane-wave DFT: rev-vdW-DF2's structures and vibrations, and each functional's single points. Doses are 10 Pa of the precursor for 2 s and 100 Pa of each co-reactant for 10 s. optB88-vdW is close kin to rev-vdW-DF2, and RPBE has no dispersion, which can give a molecule a false barrier to landing. The model has only the film's own surface and buries free carbon only where a quantity says so, so it can miss the decomposition that ends a real window. It assumes that by-products never return, so that an uphill cycle can run, that a dose of Si or B limits itself, and that just one layer of a compound film can react in a cycle, and mixes freely. It also assumes that H and a co-reactant's own species don't crowd the precursor's, though in DFT's layers they do. Many windows rest on that, so a note gives rev-vdW-DF2's value with shared crowding where it differs. Each cycle has its own list of steps, whose choice can change a carbon-bearing precursor's growth hundreds of times, and decide whether there is any. A full layer can jam, since a step's products need their whole size in it, which can give a false lack of growth. Growth can be very sensitive to those sizes: making one residue 7% smaller cut one cycle's a hundredfold, and giving fragments that differ only in H their own sizes, in place of one, moved some onsets by over 200 K, in several functionals alike. Growth counts as the film's where it's near its composition, the precursor doesn't go on depositing with its residues, and no one foreign solid stays favoured, with over one atom a nm² of its foreign elements on the face, through all the doses (in unlimited growth, the precursor's) of the last cycle, or of most of the last ones where they swing. One usually is after some dose, so a real film may be impure. Growth doesn't count as self-limited where a longer dose of the precursor, or of a co-reactant with Al or Zn, was found to raise the deposit steeply, to several layers. All four functionals put every checked deposition from a halide, a carbonyl or RuO4 too far uphill, by about half of its enthalpy's mean size, so a lack of growth, or etching, may be false even where they agree. This model missed our pass mark against published processes (70% of each outcome right, and temperatures within 50 K, better than guessing their median and 75% in order). So did an earlier version, whose cases guided its changes. It ran at its own doses, on flat faces, and is fitted to no case, but wasn't built blind to any. Growth counted, self-limited or not, at any temperature that the paper tried, unless one foreign solid stayed favoured. The figures are rev-vdW-DF2's. Its new cases are too few for a pass. Of 6 processes that grew the metal, it grew it in 3, but all of those are just old cases with one more dose. In 6 that grew an oxide or a nitride, it grew no metal, but nothing else either. For 7 precursors, its temperatures of decomposition were a mean 219 K from the published ones (42% of the absolute temperature; +162 K with its sign), or 120 K (23%; +40 K) if their carbon can become graphite, against 85 K for guessing their median. Many of the published ones are only upper bounds, and one is disputed. On the old cases, which are no test of the changes, it grew the metal in 19 of the 24 that did (RPBE in 4, and rev-vdW-DF2 in 2 if every adsorbate crowds every other), and wrongly in 3 of the 11 that didn't. It was off by 78 K (16%; +58 K) in 18 lowest reported temperatures of growth, against 47 K for guessing, and by 267 K (50%; +255 K) in 8 of decomposition, or 126 K (24%; +37 K) with graphite, against 86 K. Temperatures outside 50 to 650 °C count as those ends, and without graphite 9 of the 15 precursors didn't decompose below 650 °C. Most of the processes that grew the metal burn the ligands of Ru, Rh or Ir, and none confirms the model's growth from a chloride, or of a silicide or an aluminide. The model also missed our pass mark on published processes for Co, Cu, Ni, Pt, W and four nitrides, with no silicide or aluminide among them. They were listed beforehand, but the model was then changed after runs on closely related cycles, and a few weren't calculated. In rev-vdW-DF2 it grew the metal in 13 of 15 that did (7 if every adsorbate crowds every other, and 4 in RPBE), though two of those were only a Cu precursor's own decomposition. The count stayed at 13 until more of nitrogen's steps were added, which made it 14, but that came after these results had been seen, so the gain is no test. It grew the metal in just 2 of 12 more that had been set aside as poorer tests. It grew a conducting nitride in 2 of 10 that did, and only from 450 °C. Of 28 that gave an oxide, another nitride or nothing, it wrongly grew the conductor in 11 (4 with that crowding), and nothing in 14. With O₂ or O₃ as the only co-reactant, all 12 processes of Co, Cu, Ni and W really gave oxides, but it gave the metal in 7. It was off by a mean 122 K (23% of the absolute temperature; +89 K with its sign) in 11 lowest reported temperatures of growth, most of all on the nitrides, against 79 K for guessing their median. In 11 temperatures of decomposition, many only bounds and none on Cu or Ni, it was off by 264 K (51%; +264 K), or 135 K (26%; +84 K) with graphite, against 66 K. Those figures count as 650 °C the 2 that didn't grow below that, and the 7 that didn't decompose (1 with graphite)."], "members": [{"member": "Ru(0001)", "note": "No temperature can be given in RPBE. Perhaps lower in rev-vdW-DF2, r²SCAN+rVV10 and optB88-vdW. The precursor's carbon has no sink in the model's main runs, so any that stays shuts the face, and limits the growth by assumption. A lack of deposition by the precursor alone, or a window's upper end, is therefore no sign that it's stable. In the other limit, if its carbon can also become graphite with no barrier, which may be too easy, the precursor alone first goes on depositing at 50 °C in rev-vdW-DF2. Only bare C atoms and chains become graphite, so any other fragments can jam the face, and delay that by over 100 K."}, {"member": "Ru(10-11)", "note": "No temperature can be given in rev-vdW-DF2, optB88-vdW and RPBE. The precursor's carbon has no sink in the model's main runs, so any that stays shuts the face, and limits the growth by assumption. A lack of deposition by the precursor alone, or a window's upper end, is therefore no sign that it's stable. In the other limit, if its carbon can also become graphite with no barrier, which may be too easy, the precursor alone first goes on depositing at 325 °C in rev-vdW-DF2. Only bare C atoms and chains become graphite, so any other fragments can jam the face, and delay that by over 100 K.", "r²SCAN+rVV10": 348.0}, {"member": "Ru(10-15)", "note": "No temperature can be given in rev-vdW-DF2, r²SCAN+rVV10, optB88-vdW and RPBE. In the model all sites are alike, and each fragment and top has the best place that was found, so on this face every site can act as the step's edge, and the terraces have no paths of their own. As the precursor lands, a ligand already lets go of much of its hold on the metal, so its binding includes that, and its first barriers aren't those of the whole molecule. Whether a search finds such a form is partly chance, and can make similar precursors' binding differ by over 2 eV. The precursor's carbon has no sink in the model's main runs, so any that stays shuts the face, and limits the growth by assumption. A lack of deposition by the precursor alone, or a window's upper end, is therefore no sign that it's stable. In the other limit, if its carbon can also become graphite with no barrier, which may be too easy, the precursor alone first goes on depositing at 300 °C in rev-vdW-DF2. Only bare C atoms and chains become graphite, so any other fragments can jam the face, and delay that by over 100 K."}]}, {"quantity": "the lowest temperature at which one dose of the precursor by itself leaves a C atom a nm² in broken ligands, in K", "methods_and_checks": ["Our own mean-field simulations of thermal ALD on one face of the film, every 25 °C from 50 to 650 °C, with rate constants from plane-wave DFT: rev-vdW-DF2's structures and vibrations, and each functional's single points. Doses are 10 Pa of the precursor for 2 s and 100 Pa of each co-reactant for 10 s. optB88-vdW is close kin to rev-vdW-DF2, and RPBE has no dispersion, which can give a molecule a false barrier to landing. The model has only the film's own surface and buries free carbon only where a quantity says so, so it can miss the decomposition that ends a real window. It assumes that by-products never return, so that an uphill cycle can run, that a dose of Si or B limits itself, and that just one layer of a compound film can react in a cycle, and mixes freely. It also assumes that H and a co-reactant's own species don't crowd the precursor's, though in DFT's layers they do. Many windows rest on that, so a note gives rev-vdW-DF2's value with shared crowding where it differs. Each cycle has its own list of steps, whose choice can change a carbon-bearing precursor's growth hundreds of times, and decide whether there is any. A full layer can jam, since a step's products need their whole size in it, which can give a false lack of growth. Growth can be very sensitive to those sizes: making one residue 7% smaller cut one cycle's a hundredfold, and giving fragments that differ only in H their own sizes, in place of one, moved some onsets by over 200 K, in several functionals alike. Growth counts as the film's where it's near its composition, the precursor doesn't go on depositing with its residues, and no one foreign solid stays favoured, with over one atom a nm² of its foreign elements on the face, through all the doses (in unlimited growth, the precursor's) of the last cycle, or of most of the last ones where they swing. One usually is after some dose, so a real film may be impure. Growth doesn't count as self-limited where a longer dose of the precursor, or of a co-reactant with Al or Zn, was found to raise the deposit steeply, to several layers. All four functionals put every checked deposition from a halide, a carbonyl or RuO4 too far uphill, by about half of its enthalpy's mean size, so a lack of growth, or etching, may be false even where they agree. This model missed our pass mark against published processes (70% of each outcome right, and temperatures within 50 K, better than guessing their median and 75% in order). So did an earlier version, whose cases guided its changes. It ran at its own doses, on flat faces, and is fitted to no case, but wasn't built blind to any. Growth counted, self-limited or not, at any temperature that the paper tried, unless one foreign solid stayed favoured. The figures are rev-vdW-DF2's. Its new cases are too few for a pass. Of 6 processes that grew the metal, it grew it in 3, but all of those are just old cases with one more dose. In 6 that grew an oxide or a nitride, it grew no metal, but nothing else either. For 7 precursors, its temperatures of decomposition were a mean 219 K from the published ones (42% of the absolute temperature; +162 K with its sign), or 120 K (23%; +40 K) if their carbon can become graphite, against 85 K for guessing their median. Many of the published ones are only upper bounds, and one is disputed. On the old cases, which are no test of the changes, it grew the metal in 19 of the 24 that did (RPBE in 4, and rev-vdW-DF2 in 2 if every adsorbate crowds every other), and wrongly in 3 of the 11 that didn't. It was off by 78 K (16%; +58 K) in 18 lowest reported temperatures of growth, against 47 K for guessing, and by 267 K (50%; +255 K) in 8 of decomposition, or 126 K (24%; +37 K) with graphite, against 86 K. Temperatures outside 50 to 650 °C count as those ends, and without graphite 9 of the 15 precursors didn't decompose below 650 °C. Most of the processes that grew the metal burn the ligands of Ru, Rh or Ir, and none confirms the model's growth from a chloride, or of a silicide or an aluminide. The model also missed our pass mark on published processes for Co, Cu, Ni, Pt, W and four nitrides, with no silicide or aluminide among them. They were listed beforehand, but the model was then changed after runs on closely related cycles, and a few weren't calculated. In rev-vdW-DF2 it grew the metal in 13 of 15 that did (7 if every adsorbate crowds every other, and 4 in RPBE), though two of those were only a Cu precursor's own decomposition. The count stayed at 13 until more of nitrogen's steps were added, which made it 14, but that came after these results had been seen, so the gain is no test. It grew the metal in just 2 of 12 more that had been set aside as poorer tests. It grew a conducting nitride in 2 of 10 that did, and only from 450 °C. Of 28 that gave an oxide, another nitride or nothing, it wrongly grew the conductor in 11 (4 with that crowding), and nothing in 14. With O₂ or O₃ as the only co-reactant, all 12 processes of Co, Cu, Ni and W really gave oxides, but it gave the metal in 7. It was off by a mean 122 K (23% of the absolute temperature; +89 K with its sign) in 11 lowest reported temperatures of growth, most of all on the nitrides, against 79 K for guessing their median. In 11 temperatures of decomposition, many only bounds and none on Cu or Ni, it was off by 264 K (51%; +264 K), or 135 K (26%; +84 K) with graphite, against 66 K. Those figures count as 650 °C the 2 that didn't grow below that, and the 7 that didn't decompose (1 with graphite)."], "members": [{"member": "Ru(0001)", "note": "None up to 923 K in RPBE. Perhaps lower in rev-vdW-DF2, r²SCAN+rVV10 and optB88-vdW. The precursor's carbon has no sink in the model's main runs, so any that stays shuts the face, and limits the growth by assumption. A lack of deposition by the precursor alone, or a window's upper end, is therefore no sign that it's stable. In the other limit, if its carbon can also become graphite with no barrier, which may be too easy, the precursor alone first goes on depositing at 50 °C in rev-vdW-DF2. Only bare C atoms and chains become graphite, so any other fragments can jam the face, and delay that by over 100 K."}, {"member": "Ru(10-11)", "note": "None up to 923 K in RPBE. Perhaps lower in rev-vdW-DF2, r²SCAN+rVV10 and optB88-vdW. The precursor's carbon has no sink in the model's main runs, so any that stays shuts the face, and limits the growth by assumption. A lack of deposition by the precursor alone, or a window's upper end, is therefore no sign that it's stable. In the other limit, if its carbon can also become graphite with no barrier, which may be too easy, the precursor alone first goes on depositing at 325 °C in rev-vdW-DF2. Only bare C atoms and chains become graphite, so any other fragments can jam the face, and delay that by over 100 K."}, {"member": "Ru(10-15)", "note": "Perhaps lower in rev-vdW-DF2, r²SCAN+rVV10 and optB88-vdW. In the model all sites are alike, and each fragment and top has the best place that was found, so on this face every site can act as the step's edge, and the terraces have no paths of their own. As the precursor lands, a ligand already lets go of much of its hold on the metal, so its binding includes that, and its first barriers aren't those of the whole molecule. Whether a search finds such a form is partly chance, and can make similar precursors' binding differ by over 2 eV. The precursor's carbon has no sink in the model's main runs, so any that stays shuts the face, and limits the growth by assumption. A lack of deposition by the precursor alone, or a window's upper end, is therefore no sign that it's stable. In the other limit, if its carbon can also become graphite with no barrier, which may be too easy, the precursor alone first goes on depositing at 300 °C in rev-vdW-DF2. Only bare C atoms and chains become graphite, so any other fragments can jam the face, and delay that by over 100 K.", "RPBE": 373.0}]}, {"quantity": "the lowest temperature at which the precursor by itself goes on depositing if its carbon can also become graphite with no barrier, in K", "methods_and_checks": ["Our own mean-field simulations of thermal ALD on one face of the film, every 25 °C from 50 to 650 °C, with rate constants from plane-wave DFT: rev-vdW-DF2's structures and vibrations, and each functional's single points. Doses are 10 Pa of the precursor for 2 s and 100 Pa of each co-reactant for 10 s. optB88-vdW is close kin to rev-vdW-DF2, and RPBE has no dispersion, which can give a molecule a false barrier to landing. The model has only the film's own surface and buries free carbon only where a quantity says so, so it can miss the decomposition that ends a real window. It assumes that by-products never return, so that an uphill cycle can run, that a dose of Si or B limits itself, and that just one layer of a compound film can react in a cycle, and mixes freely. It also assumes that H and a co-reactant's own species don't crowd the precursor's, though in DFT's layers they do. Many windows rest on that, so a note gives rev-vdW-DF2's value with shared crowding where it differs. Each cycle has its own list of steps, whose choice can change a carbon-bearing precursor's growth hundreds of times, and decide whether there is any. A full layer can jam, since a step's products need their whole size in it, which can give a false lack of growth. Growth can be very sensitive to those sizes: making one residue 7% smaller cut one cycle's a hundredfold, and giving fragments that differ only in H their own sizes, in place of one, moved some onsets by over 200 K, in several functionals alike. Growth counts as the film's where it's near its composition, the precursor doesn't go on depositing with its residues, and no one foreign solid stays favoured, with over one atom a nm² of its foreign elements on the face, through all the doses (in unlimited growth, the precursor's) of the last cycle, or of most of the last ones where they swing. One usually is after some dose, so a real film may be impure. Growth doesn't count as self-limited where a longer dose of the precursor, or of a co-reactant with Al or Zn, was found to raise the deposit steeply, to several layers. All four functionals put every checked deposition from a halide, a carbonyl or RuO4 too far uphill, by about half of its enthalpy's mean size, so a lack of growth, or etching, may be false even where they agree. This model missed our pass mark against published processes (70% of each outcome right, and temperatures within 50 K, better than guessing their median and 75% in order). So did an earlier version, whose cases guided its changes. It ran at its own doses, on flat faces, and is fitted to no case, but wasn't built blind to any. Growth counted, self-limited or not, at any temperature that the paper tried, unless one foreign solid stayed favoured. The figures are rev-vdW-DF2's. Its new cases are too few for a pass. Of 6 processes that grew the metal, it grew it in 3, but all of those are just old cases with one more dose. In 6 that grew an oxide or a nitride, it grew no metal, but nothing else either. For 7 precursors, its temperatures of decomposition were a mean 219 K from the published ones (42% of the absolute temperature; +162 K with its sign), or 120 K (23%; +40 K) if their carbon can become graphite, against 85 K for guessing their median. Many of the published ones are only upper bounds, and one is disputed. On the old cases, which are no test of the changes, it grew the metal in 19 of the 24 that did (RPBE in 4, and rev-vdW-DF2 in 2 if every adsorbate crowds every other), and wrongly in 3 of the 11 that didn't. It was off by 78 K (16%; +58 K) in 18 lowest reported temperatures of growth, against 47 K for guessing, and by 267 K (50%; +255 K) in 8 of decomposition, or 126 K (24%; +37 K) with graphite, against 86 K. Temperatures outside 50 to 650 °C count as those ends, and without graphite 9 of the 15 precursors didn't decompose below 650 °C. Most of the processes that grew the metal burn the ligands of Ru, Rh or Ir, and none confirms the model's growth from a chloride, or of a silicide or an aluminide. The model also missed our pass mark on published processes for Co, Cu, Ni, Pt, W and four nitrides, with no silicide or aluminide among them. They were listed beforehand, but the model was then changed after runs on closely related cycles, and a few weren't calculated. In rev-vdW-DF2 it grew the metal in 13 of 15 that did (7 if every adsorbate crowds every other, and 4 in RPBE), though two of those were only a Cu precursor's own decomposition. The count stayed at 13 until more of nitrogen's steps were added, which made it 14, but that came after these results had been seen, so the gain is no test. It grew the metal in just 2 of 12 more that had been set aside as poorer tests. It grew a conducting nitride in 2 of 10 that did, and only from 450 °C. Of 28 that gave an oxide, another nitride or nothing, it wrongly grew the conductor in 11 (4 with that crowding), and nothing in 14. With O₂ or O₃ as the only co-reactant, all 12 processes of Co, Cu, Ni and W really gave oxides, but it gave the metal in 7. It was off by a mean 122 K (23% of the absolute temperature; +89 K with its sign) in 11 lowest reported temperatures of growth, most of all on the nitrides, against 79 K for guessing their median. In 11 temperatures of decomposition, many only bounds and none on Cu or Ni, it was off by 264 K (51%; +264 K), or 135 K (26%; +84 K) with graphite, against 66 K. Those figures count as 650 °C the 2 that didn't grow below that, and the 7 that didn't decompose (1 with graphite)."], "members": [{"member": "Ru(0001)", "note": "No temperature can be given in RPBE. Perhaps lower in rev-vdW-DF2, r²SCAN+rVV10 and optB88-vdW. The precursor's carbon has no sink in the model's main runs, so any that stays shuts the face, and limits the growth by assumption. A lack of deposition by the precursor alone, or a window's upper end, is therefore no sign that it's stable. In the other limit, if its carbon can also become graphite with no barrier, which may be too easy, the precursor alone first goes on depositing at 50 °C in rev-vdW-DF2. Only bare C atoms and chains become graphite, so any other fragments can jam the face, and delay that by over 100 K."}, {"member": "Ru(10-11)", "note": "No temperature can be given in RPBE. The precursor's carbon has no sink in the model's main runs, so any that stays shuts the face, and limits the growth by assumption. A lack of deposition by the precursor alone, or a window's upper end, is therefore no sign that it's stable. In the other limit, if its carbon can also become graphite with no barrier, which may be too easy, the precursor alone first goes on depositing at 325 °C in rev-vdW-DF2. Only bare C atoms and chains become graphite, so any other fragments can jam the face, and delay that by over 100 K.", "rev-vdW-DF2": 598.0, "r²SCAN+rVV10": 348.0, "optB88-vdW": 573.0}, {"member": "Ru(10-15)", "note": "In the model all sites are alike, and each fragment and top has the best place that was found, so on this face every site can act as the step's edge, and the terraces have no paths of their own. As the precursor lands, a ligand already lets go of much of its hold on the metal, so its binding includes that, and its first barriers aren't those of the whole molecule. Whether a search finds such a form is partly chance, and can make similar precursors' binding differ by over 2 eV. The precursor's carbon has no sink in the model's main runs, so any that stays shuts the face, and limits the growth by assumption. A lack of deposition by the precursor alone, or a window's upper end, is therefore no sign that it's stable. In the other limit, if its carbon can also become graphite with no barrier, which may be too easy, the precursor alone first goes on depositing at 300 °C in rev-vdW-DF2. Only bare C atoms and chains become graphite, so any other fragments can jam the face, and delay that by over 100 K.", "rev-vdW-DF2": 573.0, "r²SCAN+rVV10": 623.0, "optB88-vdW": 573.0, "RPBE": 498.0}]}, {"quantity": "the width of the film's window of self-limited growth up to 400 °C, in K (25 for each temperature in it)", "methods_and_checks": ["Our own mean-field simulations of thermal ALD on one face of the film, every 25 °C from 50 to 650 °C, with rate constants from plane-wave DFT: rev-vdW-DF2's structures and vibrations, and each functional's single points. Doses are 10 Pa of the precursor for 2 s and 100 Pa of each co-reactant for 10 s. optB88-vdW is close kin to rev-vdW-DF2, and RPBE has no dispersion, which can give a molecule a false barrier to landing. The model has only the film's own surface and buries free carbon only where a quantity says so, so it can miss the decomposition that ends a real window. It assumes that by-products never return, so that an uphill cycle can run, that a dose of Si or B limits itself, and that just one layer of a compound film can react in a cycle, and mixes freely. It also assumes that H and a co-reactant's own species don't crowd the precursor's, though in DFT's layers they do. Many windows rest on that, so a note gives rev-vdW-DF2's value with shared crowding where it differs. Each cycle has its own list of steps, whose choice can change a carbon-bearing precursor's growth hundreds of times, and decide whether there is any. A full layer can jam, since a step's products need their whole size in it, which can give a false lack of growth. Growth can be very sensitive to those sizes: making one residue 7% smaller cut one cycle's a hundredfold, and giving fragments that differ only in H their own sizes, in place of one, moved some onsets by over 200 K, in several functionals alike. Growth counts as the film's where it's near its composition, the precursor doesn't go on depositing with its residues, and no one foreign solid stays favoured, with over one atom a nm² of its foreign elements on the face, through all the doses (in unlimited growth, the precursor's) of the last cycle, or of most of the last ones where they swing. One usually is after some dose, so a real film may be impure. Growth doesn't count as self-limited where a longer dose of the precursor, or of a co-reactant with Al or Zn, was found to raise the deposit steeply, to several layers. All four functionals put every checked deposition from a halide, a carbonyl or RuO4 too far uphill, by about half of its enthalpy's mean size, so a lack of growth, or etching, may be false even where they agree. This model missed our pass mark against published processes (70% of each outcome right, and temperatures within 50 K, better than guessing their median and 75% in order). So did an earlier version, whose cases guided its changes. It ran at its own doses, on flat faces, and is fitted to no case, but wasn't built blind to any. Growth counted, self-limited or not, at any temperature that the paper tried, unless one foreign solid stayed favoured. The figures are rev-vdW-DF2's. Its new cases are too few for a pass. Of 6 processes that grew the metal, it grew it in 3, but all of those are just old cases with one more dose. In 6 that grew an oxide or a nitride, it grew no metal, but nothing else either. For 7 precursors, its temperatures of decomposition were a mean 219 K from the published ones (42% of the absolute temperature; +162 K with its sign), or 120 K (23%; +40 K) if their carbon can become graphite, against 85 K for guessing their median. Many of the published ones are only upper bounds, and one is disputed. On the old cases, which are no test of the changes, it grew the metal in 19 of the 24 that did (RPBE in 4, and rev-vdW-DF2 in 2 if every adsorbate crowds every other), and wrongly in 3 of the 11 that didn't. It was off by 78 K (16%; +58 K) in 18 lowest reported temperatures of growth, against 47 K for guessing, and by 267 K (50%; +255 K) in 8 of decomposition, or 126 K (24%; +37 K) with graphite, against 86 K. Temperatures outside 50 to 650 °C count as those ends, and without graphite 9 of the 15 precursors didn't decompose below 650 °C. Most of the processes that grew the metal burn the ligands of Ru, Rh or Ir, and none confirms the model's growth from a chloride, or of a silicide or an aluminide. The model also missed our pass mark on published processes for Co, Cu, Ni, Pt, W and four nitrides, with no silicide or aluminide among them. They were listed beforehand, but the model was then changed after runs on closely related cycles, and a few weren't calculated. In rev-vdW-DF2 it grew the metal in 13 of 15 that did (7 if every adsorbate crowds every other, and 4 in RPBE), though two of those were only a Cu precursor's own decomposition. The count stayed at 13 until more of nitrogen's steps were added, which made it 14, but that came after these results had been seen, so the gain is no test. It grew the metal in just 2 of 12 more that had been set aside as poorer tests. It grew a conducting nitride in 2 of 10 that did, and only from 450 °C. Of 28 that gave an oxide, another nitride or nothing, it wrongly grew the conductor in 11 (4 with that crowding), and nothing in 14. With O₂ or O₃ as the only co-reactant, all 12 processes of Co, Cu, Ni and W really gave oxides, but it gave the metal in 7. It was off by a mean 122 K (23% of the absolute temperature; +89 K with its sign) in 11 lowest reported temperatures of growth, most of all on the nitrides, against 79 K for guessing their median. In 11 temperatures of decomposition, many only bounds and none on Cu or Ni, it was off by 264 K (51%; +264 K), or 135 K (26%; +84 K) with graphite, against 66 K. Those figures count as 650 °C the 2 that didn't grow below that, and the 7 that didn't decompose (1 with graphite)."], "members": [{"member": "Ru(0001)", "note": "With shared crowding, 0 K. The precursor's own deposition leaves 0 K of rev-vdW-DF2's window if its carbon can also become graphite with no barrier. At 400 °C rev-vdW-DF2 favours solid C after Ru(C6H6)(chd), by 0.68 eV an atom. The model keeps such atoms on top, for another dose to remove, so a real film may be less pure, or that solid. The precursor's carbon has no sink in the model's main runs, so any that stays shuts the face, and limits the growth by assumption. A lack of deposition by the precursor alone, or a window's upper end, is therefore no sign that it's stable. In the other limit, if its carbon can also become graphite with no barrier, which may be too easy, the precursor alone first goes on depositing at 50 °C in rev-vdW-DF2. Only bare C atoms and chains become graphite, so any other fragments can jam the face, and delay that by over 100 K. Growth counts as self-limited at 350 to 650 °C in rev-vdW-DF2; 400 to 650 °C in r²SCAN+rVV10; 350 to 650 °C in optB88-vdW, though it's unlimited at a lower temperature. Only thresholds tell the two apart, so it may still rise in step with the dose. ", "rev-vdW-DF2": 25.0, "r²SCAN+rVV10": 0.0, "optB88-vdW": 0.0, "RPBE": 0.0}, {"member": "Ru(10-11)", "note": "With shared crowding, 0 K. The precursor's own deposition leaves 0 K of rev-vdW-DF2's window if its carbon can also become graphite with no barrier. At 400 °C rev-vdW-DF2 favours solid C after Ru(C6H6)(chd), by 0.55 eV an atom. The model keeps such atoms on top, for another dose to remove, so a real film may be less pure, or that solid. The precursor's carbon has no sink in the model's main runs, so any that stays shuts the face, and limits the growth by assumption. A lack of deposition by the precursor alone, or a window's upper end, is therefore no sign that it's stable. In the other limit, if its carbon can also become graphite with no barrier, which may be too easy, the precursor alone first goes on depositing at 325 °C in rev-vdW-DF2. Only bare C atoms and chains become graphite, so any other fragments can jam the face, and delay that by over 100 K. Growth counts as self-limited at 400 to 650 °C in r²SCAN+rVV10, though it's unlimited at a lower temperature. Only thresholds tell the two apart, so it may still rise in step with the dose. At 375 °C in r²SCAN+rVV10 the cycles don't settle, but swing, and their mean is given. Such swings need the model's uniform layer, and may not be real.", "rev-vdW-DF2": 25.0, "r²SCAN+rVV10": 0.0, "optB88-vdW": 25.0, "RPBE": 0.0}, {"member": "Ru(10-15)", "note": "In the model all sites are alike, and each fragment and top has the best place that was found, so on this face every site can act as the step's edge, and the terraces have no paths of their own. As the precursor lands, a ligand already lets go of much of its hold on the metal, so its binding includes that, and its first barriers aren't those of the whole molecule. Whether a search finds such a form is partly chance, and can make similar precursors' binding differ by over 2 eV. The precursor's carbon has no sink in the model's main runs, so any that stays shuts the face, and limits the growth by assumption. A lack of deposition by the precursor alone, or a window's upper end, is therefore no sign that it's stable. In the other limit, if its carbon can also become graphite with no barrier, which may be too easy, the precursor alone first goes on depositing at 300 °C in rev-vdW-DF2. Only bare C atoms and chains become graphite, so any other fragments can jam the face, and delay that by over 100 K. ", "rev-vdW-DF2": 0.0, "r²SCAN+rVV10": 0.0, "optB88-vdW": 0.0, "RPBE": 100.0}], "agreement": {"margin": 25.0, "all methods but RPBE": {"on_each_member's_sign": {"agree": 0, "disagree": 0, "too_close_to_tell": 3}, "on_each_pair's_order": {"agree": 0, "disagree": 0, "too_close_to_tell": 3}}, "all methods": {"on_each_member's_sign": {"agree": 0, "disagree": 0, "too_close_to_tell": 3}, "on_each_pair's_order": {"agree": 0, "disagree": 0, "too_close_to_tell": 3}}, "r²SCAN+rVV10 against rev-vdW-DF2": {"on_each_member's_sign": {"agree": 0, "disagree": 0, "too_close_to_tell": 3}, "on_each_pair's_order": {"agree": 0, "disagree": 0, "too_close_to_tell": 3}, "mean_difference": -16.7, "mean_absolute_difference_as_percent_of_the_mean_size": null, "mean_absolute_difference_in_changes_between_members_as_percent_of_their_mean_size": null}, "optB88-vdW against rev-vdW-DF2": {"on_each_member's_sign": {"agree": 0, "disagree": 0, "too_close_to_tell": 3}, "on_each_pair's_order": {"agree": 0, "disagree": 0, "too_close_to_tell": 3}, "mean_difference": -8.33, "mean_absolute_difference_as_percent_of_the_mean_size": null, "mean_absolute_difference_in_changes_between_members_as_percent_of_their_mean_size": null}, "RPBE against rev-vdW-DF2": {"on_each_member's_sign": {"agree": 0, "disagree": 0, "too_close_to_tell": 3}, "on_each_pair's_order": {"agree": 0, "disagree": 0, "too_close_to_tell": 3}, "mean_difference": 16.7, "mean_absolute_difference_as_percent_of_the_mean_size": null, "mean_absolute_difference_in_changes_between_members_as_percent_of_their_mean_size": null}}}]}